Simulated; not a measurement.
{"formula": "CaLaO(BO3)", "space_group": "Pnma", "property": "phonon spectrum", "method": {"name": "harmonic phonons by finite displacements in r²SCAN", "program": "The DFT code for the forces and phonopy 4.13 for the interpolation, with our own scripts for the force constants and sums", "known_error": "In our tests of r²SCAN on insulators without moments, the highest optical frequency at Γ, without any longitudinal shift, was typically 1.3% from the measured one (91 crystals) and the entropy at 298 K 1.2% (62), with nine in ten within about 6 and 4%, but one soft polar mode was 30% too low."}, "notes": ["The force constants are from frozen waves at 8 distinct wavevectors, on a superlattice that is at least 7 Å across.", "The LO–TO splitting is from Born charges and ε∞ found by perturbation theory with r²SCAN.", "The optical frequencies at Γ are without the shift of the longitudinal modes.", "On a superlattice under 10 Å across the displacements may be off by 5% or more, since it has few of the long waves on which they rest.", "The sums over the modes are given whether or not the crystal survives to each temperature, and leave out anharmonicity and thermal expansion.", "An instability between the calculated wavevectors could be missed, as could a weak one to a uniform strain.", "The Debye temperature is that of a Debye spectrum with the same mean frequency, and can lie far from the usual one, which rests on the sound waves.", "The dispersion's lines are in the reciprocal axes of the conventional cell, and run from Γ up to the wave that doubles the primitive cell. A point with * is interpolated, which is least sure for the lowest branches, and can make a real mode imaginary. At ζ = 0 the longitudinal modes have their shift for that direction. On a superlattice under 10 Å across, a low mode with * can be off by half or more, as one was in our test of HfVGe.", "Wavevectors q are in the reciprocal axes of the conventional cell.", "The remaining notes are on the crystal's structure and ground state.", "The gap in r²SCAN is typically 20 to 30% too narrow, by our tests."], "structure": {"cell": {"a": 10.615, "b": 3.788, "c": 10.026}, "sites": [["Ca", "4c", 0.0764, 0.25, 0.1904], ["La", "4c", 0.1293, 0.25, 0.5802], ["B", "4c", 0.1875, 0.25, 0.872], ["O", "4c", 0.0621, 0.25, 0.8327], ["O", "4c", 0.2179, 0.25, 0.0065], ["O", "4c", 0.2813, 0.25, 0.7746], ["O", "4c", 0.4938, 0.25, 0.1072]], "relaxed_in": "r²SCAN", "starting_structure": "a guess, made by putting other elements into another crystal's structure, and relaxing or resizing it with learned potentials"}, "values": {"has_imaginary_modes": false, "highest_frequency_cm-1": 1323, "optical_frequencies_at_gamma_cm-1": [60, 72, 80, 84, 99, 100, 101, 110, 111, 111, 112, 116, 125, 127, 132, 134, 144, 157, 168, 172, 184, 185, 187, 188, 200, 201, 202, 205, 220, 236, 237, 237, 239, 240, 241, 242, 244, 251, 260, 264, 271, 303, 303, 309, 330, 349, 364, 366, 368, 413, 413, 436, 450, 453, 496, 504, 506, 573, 583, 583, 584, 601, 605, 606, 610, 743, 743, 744, 744, 899, 900, 902, 903, 1173, 1175, 1189, 1218, 1252, 1254, 1262, 1301], "highest_longitudinal_frequency_at_gamma_cm-1": 1323, "frequencies_at_zone_boundary_cm-1": {"q = (0, 0, 1/2)": [38, 38, 55, 55, 77, 77, 92, 92, 95, 95, 109, 109, 113, 113, 120, 120, 131, 131, 144, 144, 155, 155, 180, 180, 191, 191, 201, 201, 203, 203, 216, 216, 238, 238, 239, 239, 240, 240, 241, 241, 244, 244, 270, 270, 306, 306, 344, 344, 357, 357, 367, 367, 413, 413, 470, 470, 481, 481, 513, 513, 577, 577, 583, 583, 604, 604, 607, 607, 743, 743, 744, 744, 900, 900, 902, 902, 1174, 1174, 1231, 1231, 1247, 1247, 1309, 1309], "q = (1/2, 0, 0)": [41, 41, 54, 54, 80, 80, 87, 87, 92, 92, 109, 109, 114, 114, 122, 122, 132, 132, 132, 132, 152, 152, 174, 174, 197, 197, 200, 200, 203, 203, 211, 211, 237, 237, 239, 239, 241, 241, 253, 253, 260, 260, 268, 268, 311, 311, 340, 340, 355, 355, 367, 367, 413, 413, 445, 445, 498, 498, 513, 513, 578, 578, 585, 585, 599, 599, 612, 612, 743, 743, 744, 744, 900, 900, 902, 902, 1182, 1182, 1220, 1220, 1246, 1246, 1304, 1304], "q = (1/2, 0, 1/2)": [44, 44, 55, 55, 72, 72, 84, 84, 106, 106, 111, 111, 112, 112, 126, 126, 128, 128, 138, 138, 165, 165, 176, 176, 187, 187, 201, 201, 202, 202, 214, 214, 232, 232, 240, 240, 240, 240, 242, 242, 248, 248, 269, 269, 307, 307, 348, 348, 364, 364, 367, 367, 413, 413, 444, 444, 501, 501, 508, 508, 576, 576, 587, 587, 603, 603, 606, 606, 743, 743, 744, 744, 901, 901, 901, 901, 1181, 1181, 1218, 1218, 1248, 1248, 1312, 1312], "q = (1/2, 1/2, 0)": [84, 84, 84, 84, 114, 114, 114, 114, 123, 123, 123, 123, 166, 166, 166, 166, 186, 186, 186, 186, 190, 190, 190, 190, 206, 206, 206, 206, 224, 224, 224, 224, 245, 245, 245, 245, 258, 258, 258, 258, 266, 266, 266, 266, 297, 297, 297, 297, 340, 340, 340, 340, 443, 443, 443, 443, 518, 518, 518, 518, 574, 574, 574, 574, 594, 594, 594, 594, 767, 767, 767, 767, 896, 896, 896, 896, 1173, 1173, 1173, 1173, 1212, 1212, 1212, 1212], "q = (0, 1/2, 0)": [85, 85, 85, 85, 102, 102, 113, 113, 126, 126, 128, 128, 164, 164, 171, 171, 178, 178, 179, 179, 189, 189, 198, 198, 208, 208, 208, 208, 215, 215, 231, 231, 246, 246, 253, 253, 258, 258, 259, 259, 263, 263, 264, 264, 293, 293, 299, 299, 339, 339, 340, 340, 442, 442, 444, 444, 511, 511, 525, 525, 575, 575, 575, 575, 591, 591, 597, 597, 767, 767, 768, 768, 894, 894, 897, 897, 1166, 1166, 1180, 1180, 1209, 1209, 1214, 1214], "q = (0, 1/2, 1/2)": [86, 86, 90, 90, 114, 114, 116, 116, 120, 120, 130, 130, 162, 162, 170, 170, 174, 174, 188, 188, 191, 191, 203, 203, 205, 205, 211, 211, 220, 220, 223, 223, 242, 242, 247, 247, 251, 251, 251, 251, 259, 259, 272, 272, 297, 297, 307, 307, 339, 339, 340, 340, 437, 437, 441, 441, 514, 514, 530, 530, 574, 574, 575, 575, 591, 591, 597, 597, 767, 767, 768, 768, 894, 894, 897, 897, 1166, 1166, 1180, 1180, 1210, 1210, 1214, 1214], "q = (1/2, 1/2, 1/2)": [87, 87, 87, 87, 119, 119, 119, 119, 125, 125, 125, 125, 168, 168, 168, 168, 176, 176, 176, 176, 195, 195, 195, 195, 211, 211, 211, 211, 224, 224, 224, 224, 237, 237, 237, 237, 254, 254, 254, 254, 268, 268, 268, 268, 302, 302, 302, 302, 339, 339, 339, 339, 439, 439, 439, 439, 522, 522, 522, 522, 574, 574, 574, 574, 594, 594, 594, 594, 767, 767, 767, 767, 896, 896, 896, 896, 1173, 1173, 1173, 1173, 1212, 1212, 1212, 1212]}, "dispersion_cm-1": {"(ζ, 0, 0)": {"ζ = 0": [0, 0, 0, 60, 72, 80, 85, 99, 100, 101, 110, 111, 111, 112, 116, 125, 127, 132, 134, 144, 157, 168, 172, 184, 185, 188, 190, 199, 201, 202, 205, 220, 237, 237, 239, 240, 241, 242, 244, 251, 260, 264, 271, 287, 303, 309, 330, 348, 349, 364, 366, 368, 413, 413, 436, 453, 496, 504, 506, 517, 576, 583, 583, 584, 601, 605, 606, 610, 743, 743, 744, 744, 899, 900, 902, 903, 1175, 1189, 1218, 1233, 1252, 1254, 1262, 1323], "ζ = 1/4*": [22, 28, 48, 55, 74, 78, 82, 91, 95, 104, 109, 110, 112, 116, 117, 125, 127, 130, 134, 149, 153, 159, 161, 186, 190, 195, 198, 200, 200, 202, 204, 218, 236, 238, 239, 240, 241, 242, 247, 254, 258, 263, 268, 280, 306, 312, 333, 346, 350, 361, 366, 367, 413, 413, 439, 451, 497, 501, 510, 516, 576, 580, 584, 585, 600, 601, 610, 611, 743, 743, 744, 744, 900, 900, 901, 903, 1177, 1187, 1217, 1233, 1238, 1252, 1283, 1318], "ζ = 1/2": [41, 41, 54, 54, 80, 80, 87, 87, 92, 92, 109, 109, 114, 114, 122, 122, 132, 132, 132, 132, 152, 152, 174, 174, 197, 197, 200, 200, 203, 203, 211, 211, 237, 237, 239, 239, 241, 241, 253, 253, 260, 260, 268, 268, 311, 311, 340, 340, 355, 355, 367, 367, 413, 413, 445, 445, 498, 498, 513, 513, 578, 578, 585, 585, 599, 599, 612, 612, 743, 743, 744, 744, 900, 900, 902, 902, 1182, 1182, 1220, 1220, 1246, 1246, 1304, 1304]}, "(0, ζ, 0)": {"ζ = 0": [0, 0, 0, 60, 72, 80, 84, 99, 100, 101, 110, 111, 112, 116, 125, 125, 132, 134, 144, 145, 157, 168, 172, 184, 185, 187, 188, 199, 201, 202, 220, 220, 236, 237, 237, 239, 241, 242, 244, 251, 260, 264, 271, 282, 303, 303, 309, 330, 349, 364, 368, 413, 413, 436, 450, 453, 496, 504, 504, 506, 573, 583, 583, 584, 601, 605, 606, 610, 743, 744, 744, 761, 899, 900, 902, 903, 1173, 1175, 1189, 1218, 1252, 1254, 1262, 1301], "ζ = 1/4*": [56, 67, 74, 85, 85, 88, 104, 110, 121, 132, 133, 136, 138, 139, 146, 152, 159, 164, 173, 177, 180, 180, 181, 189, 192, 193, 194, 213, 220, 224, 224, 225, 234, 235, 235, 248, 249, 252, 253, 258, 259, 264, 270, 278, 291, 297, 301, 302, 333, 336, 385, 392, 426, 435, 457, 474, 478, 492, 507, 524, 573, 578, 579, 580, 594, 597, 597, 605, 755, 755, 757, 765, 894, 897, 898, 901, 1169, 1169, 1183, 1211, 1215, 1228, 1232, 1258], "ζ = 1/2": [85, 85, 85, 85, 102, 102, 113, 113, 126, 126, 128, 128, 164, 164, 171, 171, 178, 178, 179, 179, 189, 189, 198, 198, 208, 208, 208, 208, 215, 215, 231, 231, 246, 246, 253, 253, 258, 258, 259, 259, 263, 263, 264, 264, 293, 293, 299, 299, 339, 339, 340, 340, 442, 442, 444, 444, 511, 511, 525, 525, 575, 575, 575, 575, 591, 591, 597, 597, 767, 767, 768, 768, 894, 894, 897, 897, 1166, 1166, 1180, 1180, 1209, 1209, 1214, 1214]}, "(0, 0, ζ)": {"ζ = 0": [0, 0, 0, 60, 72, 80, 84, 99, 100, 101, 110, 111, 111, 112, 116, 125, 127, 132, 134, 144, 157, 170, 172, 184, 187, 188, 197, 199, 201, 202, 205, 220, 236, 237, 239, 240, 241, 242, 244, 244, 251, 264, 271, 276, 303, 309, 330, 348, 349, 364, 366, 368, 413, 413, 450, 453, 496, 498, 506, 517, 573, 583, 584, 584, 603, 605, 606, 610, 743, 743, 744, 744, 899, 900, 902, 903, 1173, 1175, 1218, 1229, 1252, 1262, 1301, 1313], "ζ = 1/4*": [20, 30, 52, 53, 69, 80, 84, 92, 99, 104, 109, 110, 112, 113, 117, 123, 129, 134, 136, 145, 158, 167, 175, 181, 182, 193, 200, 201, 202, 204, 205, 218, 238, 238, 238, 240, 240, 241, 242, 246, 246, 256, 269, 274, 304, 307, 336, 348, 351, 362, 366, 367, 413, 413, 455, 462, 488, 494, 508, 516, 574, 581, 583, 584, 603, 605, 606, 609, 743, 743, 744, 744, 899, 900, 902, 903, 1173, 1175, 1221, 1235, 1245, 1258, 1304, 1312], "ζ = 1/2": [38, 38, 55, 55, 77, 77, 92, 92, 95, 95, 109, 109, 113, 113, 120, 120, 131, 131, 144, 144, 155, 155, 180, 180, 191, 191, 201, 201, 203, 203, 216, 216, 238, 238, 239, 239, 240, 240, 241, 241, 244, 244, 270, 270, 306, 306, 344, 344, 357, 357, 367, 367, 413, 413, 470, 470, 481, 481, 513, 513, 577, 577, 583, 583, 604, 604, 607, 607, 743, 743, 744, 744, 900, 900, 902, 902, 1174, 1174, 1231, 1231, 1247, 1247, 1309, 1309]}}, "density_of_states": {"bin_width_cm-1": 100, "percent_of_modes": [8, 23, 24, 8, 6, 11, 2, 5, 4, 1, 0, 4, 6, 0]}, "mean_frequency_cm-1": 420, "mean_frequency_by_element_cm-1": {"Ca": 208, "La": 146, "B": 869, "O": 429}, "debye_temperature_of_the_mean_frequency_K": 805, "widest_gap_cm-1": 263, "branch_groups": [{"branches": 60, "range_cm-1": [0, 530], "kinetic_energy_percent": {"O": 56, "La": 20, "Ca": 20}}, {"branches": 8, "range_cm-1": [573, 612], "kinetic_energy_percent": {"O": 93}}, {"branches": 4, "range_cm-1": [743, 768], "kinetic_energy_percent": {"B": 79, "O": 21}}, {"branches": 4, "range_cm-1": [893, 903], "kinetic_energy_percent": {"O": 100}}, {"branches": 8, "range_cm-1": [1166, 1323], "kinetic_energy_percent": {"B": 74, "O": 26}}], "zero_point_energy_meV_per_atom": 78.1, "vibrational_free_energy_meV_per_atom": {"50 K": 78, "100 K": 76, "200 K": 67, "298 K": 50, "600 K": -36, "1000 K": -203}, "vibrational_entropy_J_per_K_mol_atoms": {"50 K": 1.3, "100 K": 5.2, "200 K": 13.3, "298 K": 19.8, "600 K": 34.0, "1000 K": 45.8}, "isochoric_heat_capacity_J_per_K_mol_atoms": {"50 K": 3.1, "100 K": 8.5, "200 K": 14.7, "298 K": 17.9, "600 K": 22.2, "1000 K": 23.8}, "isochoric_specific_heat_at_298_K_J_per_g_K": 0.495, "mean_on_site_force_constant_N_per_m": {"Ca": 122, "La": 233, "B": 577, "O": 245}, "rms_displacement_along_one_axis_at_298_K_Å": {"Ca": 0.091, "La": 0.075, "B": 0.083, "O": 0.098}, "rms_displacement_along_one_axis_at_0_K_Å": {"Ca": 0.05, "La": 0.033, "B": 0.055, "O": 0.061}, "rms_displacement_by_axis_at_298_K_Å": {"Ca": {"a": 0.09, "b": 0.096, "c": 0.087}, "La": {"a": 0.073, "b": 0.068, "c": 0.081}, "B": {"a": 0.079, "b": 0.091, "c": 0.078}, "O": {"a": 0.087, "b": 0.116, "c": 0.087}}}, "ground_state": {"method": "r²SCAN", "program": "dft", "energy_above_hull_meV_per_atom": 29, "magnetic_order": "none"}, "notes_on_the_results": {"notes": ["The zone's boundary is listed only where a wave doubles the cell. The softest mode there has 61% of its kinetic energy on La, 24% on O and 12% on Ca, and moves the atoms mostly along b."]}, "run_times": {"this_property": ["r²SCAN single point (28 atoms, 32 k-points): 21 s on 4 vCPUs (AMD EPYC).", "r²SCAN single point, 114 runs: from 7 s (28 atoms, 32 k-points) to 34 s (56 atoms, 16 k-points) on 16 vCPUs, summing to 37 min.", "r²SCAN DFPT permittivity and Born charges with their ground state (28 atoms, 24 k-points, further k-points of its own for the field's response): 16 s on 16 vCPUs (AMD EPYC).", "phonopy, phonon spectrum and thermal properties from given force constants (28 atoms): 5 s on 4 vCPUs (AMD EPYC).", "phonopy, phonon density of states from given force constants (28 atoms): 2 s on 4 vCPUs (AMD EPYC).", "phonopy, phonon dispersion from given force constants (28 atoms): 2 s on 4 vCPUs (AMD EPYC).", "Together these used 10 vCPU-hours."]}}